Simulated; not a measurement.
{"material": "Fm-3m GeTe(110) on F-43m InAs(110)", "family": "junctions of semiconductors and insulators", "design": {"substrate": "InAs", "film": "GeTe Fm-3m", "fit": 1}, "method": "One abrupt interface between two stoichiometric slabs in vacuum, at 0 K, with the film strained to the substrate. Indices are on the axes of each space group's standard setting. Each crystal was relaxed beforehand in r²SCAN+rVV10 in VASP. The learned potential PET-MAD ranked its faces and endings, and with D3 chose the arrangement, and but for magnetic metals and some other magnets set the film's thinning and inner displacements and each slab's far face, which DFT holds as they are. r²SCAN+rVV10 in our DFT code (PAW, 480 eV, dipole correction) relaxed up to 6 Å on each side of the interface, and the same atoms of each slab alone, for up to three pairs of endings. The values are those of the pair with the highest work of separation less the cost of its two cuts, which is the potential's less what the bare slabs gain in DFT. Band edges are those of the unstrained bulk crystals in HSE06, plus any spin–orbit shift from r²SCAN in VASP, lined up by the atoms' potentials in each slab's middle, and followed to the interface along any field there.", "check_against_measurements": {"summary": "The valence offsets were compared with published measurements on 103 pairs, whatever face was measured, and the conduction offsets on 40, many of them derived from measured gaps. They were 0.91 and 0.93 eV off (root mean square). Half of the valence offsets were within 0.38 eV, but 19 missed by over 1 eV, and the worst by 3.9 eV. Sorted afterwards, those with a face that is said to be made neutral by a partly filled plane, or with a warning of a field, did no better than predicting no change, and those with a gap of over 6 eV were about 1.2 eV off. The work and the dipole are unchecked. About a fifth of the library was added after this comparison: most of its magnets, ordered alloys and semimetals, every crystal of over 24 atoms, and those with Pr, Nd or a noble gas.", "properties": {"valence offset": {"bar": "missed, with a mean error in a change of 0.92 eV, against a bar of 0.35 and 1.76 for predicting no change", "least_change_taken_as_resolved": "0.95 eV"}, "conduction offset": {"bar": "missed, with a mean error in a change of 0.70 eV, against a bar of 0.35 and 1.42 for predicting no change", "least_change_taken_as_resolved": "0.95 eV"}}}, "known_limit": "Our DFT code often warns that a k-mesh, which is shifted off Γ, lacks the crystal's symmetry. For 107 bulk crystals with that warning, the HSE06 gaps were within 0.1 eV of VASP's. Its effect on the slabs is untested.", "warnings": ["Spin–orbit coupling may close or invert GeTe's gap, which these edges don't allow for, so they may be out by a few tenths of an eV.", "Nothing tests how far the two crystals would react in time, or whether this interface could be grown. Other faces, endings or oxygen contents can give very different values."], "caution": "Some of these results are doubtful; see the notes after them.", "substrate": {"formula": "InAs", "space_group": "F-43m", "lattice_lengths_A": [6.088, 6.088, 6.088], "face": "(110)", "cells_in_the_ending": 1, "outer_planes_before_relaxing": "InAs, InAs at 2.2 Å", "on_the_relaxed_bare_face": "each element's outermost atom lies at a depth of 0.0 Å for As and 0.7 Å for In", "hse06_gap_eV": 0.29, "r2scan_rvv10_gap_without_spin_orbit_coupling_eV": 0.12, "spin_orbit_coupling_included": true, "bare_ionisation_energy_eV": 5.13, "bare_electron_affinity_eV": 4.84}, "film": {"formula": "GeTe", "space_group": "Fm-3m", "lattice_lengths_A": [5.945, 5.945, 5.945], "face": "(110)", "cells_in_the_ending": 1, "outer_planes_before_relaxing": "GeTe, GeTe at 2.1 Å", "on_the_relaxed_bare_face": "each element's outermost atom lies at a depth of 0.0 Å for Te and 0.2 Å for Ge", "note": "The lattice lengths are the unstrained crystal's, and the bare levels the strained film's.", "hse06_gap_eV": 0.28, "r2scan_rvv10_gap_without_spin_orbit_coupling_eV": 0.12, "spin_orbit_coupling_included": true, "bare_ionisation_energy_eV": 4.61, "bare_electron_affinity_eV": 4.33}, "fit": "1 cell of GeTe(110) on 1 of InAs(110), with [1-10] along [1-10], in 26.2 Å² and 44 atoms; the film is strained by +2.4% and +2.4% in the plane and −1.2% along its normal", "values": {"valence_offset_eV": 0.72, "conduction_offset_eV": 0.71, "work_of_separation_J_per_m2": 0.76, "shortest_distance_across_A": 2.71, "interface_dipole_eV": 0.2, "alignment": "a broken gap (type III), with the lower conduction edge in InAs and the higher valence edge in GeTe"}, "standard_errors": {"valence_offset_eV": 0.2, "conduction_offset_eV": 0.2, "interface_dipole_eV": 0.2}, "definitions": {"valence_offset_eV": "The film's valence edge less the substrate's.", "conduction_offset_eV": "The film's conduction edge less the substrate's.", "work_of_separation_J_per_m2": "The energy to part the interface into two relaxed slabs, with the film still strained.", "shortest_distance_across_A": "The shortest distance between an atom of the substrate and one of the film.", "interface_dipole_eV": "How far joining raises the film's levels against the substrate's, from where a common vacuum level puts them.", "standard_errors": "Rough allowances for tied endings, a field in a slab, charge in r²SCAN's bands or a semimetal's gap on the k-mesh. They aren't statistical, and leave out the method's own error."}, "search": ["the learned potential PET-MAD, with D3's dispersion, relaxed 32 placings, and has a work of separation of 0.76 J/m² for this one", "InAs ends, before relaxing and in one cell of its face, in InAs, InAs at 2.2 Å", "GeTe ends, before relaxing and in one cell of its face, in GeTe, GeTe at 2.1 Å"], "other_endings": [], "bonding": "shortest distance across 2.71 Å (Ge–As, the film's atom first); contacts within 1.17 times their covalent radii and 0.7 Å of both atoms' shortest: Ge–As 3.8 per nm² at 2.71 Å, Te–In 3.8 per nm² at 2.91 Å", "structure": {"cell_A": [[4.305, 0.0, 0.0], [0.0, 6.088, 0.0], [0.0, 0.0, 60.48]], "symbols": "In As In As In As In As In As In As In As In As In As In As In As Ge Te Ge Te Ge Te Ge Te Ge Te Ge Te Ge Te Ge Te Ge Te Ge Te Ge Te", "substrate_atoms": 22, "positions_from_the_learned_potential_A": [[0.0, 0.43, 8.5], [2.16, 1.72, 7.77], [2.16, 3.03, 10.08], [0.01, 4.55, 10.2], [0.0, 0.02, 12.35], [2.16, 1.55, 12.29], [2.15, 3.04, 14.47], [0.0, 4.57, 14.47], [4.3, 6.09, 16.62], [2.15, 1.52, 16.62], [2.15, 3.04, 18.78], [4.3, 4.57, 18.78], [0.0, 0.0, 20.93], [2.15, 1.52, 20.93], [2.15, 3.04, 23.08], [0.0, 4.57, 23.08], [4.3, 0.03, 25.19], [2.15, 1.54, 25.26], [2.17, 3.05, 27.42], [0.02, 4.55, 27.31], [4.21, 0.11, 29.31], [2.07, 1.64, 29.65], [3.86, 2.11, 52.47], [3.85, 4.84, 52.71], [1.7, 5.05, 50.87], [1.71, 1.82, 50.68], [3.86, 2.15, 48.32], [3.85, 4.87, 48.39], [1.7, 4.95, 46.38], [1.7, 1.9, 46.38], [3.85, 1.9, 44.3], [3.85, 4.95, 44.3], [1.7, 4.95, 42.23], [1.7, 1.9, 42.23], [3.85, 1.9, 40.15], [3.85, 4.95, 40.15], [1.7, 4.95, 38.07], [1.7, 1.9, 38.07], [3.65, 2.08, 35.98], [3.85, 4.87, 36.0], [1.64, 5.1, 33.8], [1.69, 1.84, 33.88], [3.53, 2.08, 31.82], [3.84, 4.82, 31.86]], "relaxed_positions_A": [[0.0, 0.43, 8.5], [2.16, 1.72, 7.77], [2.16, 3.03, 10.08], [0.01, 4.55, 10.2], [0.0, 0.02, 12.35], [2.16, 1.55, 12.29], [2.15, 3.04, 14.47], [0.0, 4.57, 14.47], [4.3, 6.09, 16.62], [2.15, 1.52, 16.62], [2.15, 3.04, 18.78], [4.3, 4.57, 18.78], [0.0, 0.0, 20.93], [2.15, 1.52, 20.93], [2.15, 3.04, 23.08], [0.0, 4.57, 23.08], [4.29, 0.02, 25.2], [2.14, 1.54, 25.25], [2.14, 3.02, 27.45], [-0.01, 4.53, 27.31], [4.23, 0.1, 29.32], [2.08, 1.63, 29.68], [3.86, 2.12, 52.47], [3.86, 4.84, 52.71], [1.71, 5.05, 50.86], [1.71, 1.82, 50.67], [3.86, 2.16, 48.31], [3.86, 4.87, 48.38], [1.71, 4.95, 46.37], [1.71, 1.91, 46.37], [3.86, 1.91, 44.3], [3.86, 4.95, 44.3], [1.71, 4.95, 42.22], [1.71, 1.91, 42.22], [3.86, 1.91, 40.14], [3.86, 4.95, 40.14], [1.71, 4.95, 38.07], [1.71, 1.91, 38.07], [3.68, 2.12, 36.01], [3.88, 4.9, 36.0], [1.62, 5.14, 33.86], [1.69, 1.88, 33.88], [3.58, 2.1, 31.88], [3.84, 4.85, 31.88]], "largest_force_eV_per_A": 0.017}, "notes_on_the_results": {"warnings": ["r²SCAN all but closes InAs's gap, so its edges are less sure.", "In r²SCAN's narrower gaps the two crystals' bands overlap, so charge that passes between them may make the offsets too small."]}, "run_times": ["structure search with the learned potential PET-MAD and D3 (44 atoms): 97 s on 16 vCPUs (AMD EPYC).", "r²SCAN+rVV10 potentials and edges of a bulk crystal in our DFT code, 2 runs (2 atoms): 3 to 4 s each on 16 vCPUs (AMD EPYC).", "HSE06 band edges of a bulk crystal in our DFT code, 2 runs (2 atoms): 5 to 6 s each on 16 vCPUs (AMD EPYC).", "r²SCAN+rVV10 relaxation of a slab in our DFT code, 3 runs (22 to 44 atoms): 32 to 200 s each on 16 vCPUs (AMD EPYC, Intel Xeon).", "r²SCAN+rVV10 single point of a slab in our DFT code, 3 runs (22 to 44 atoms): 15 to 82 s each on 16 vCPUs (AMD EPYC, Intel Xeon)."]}